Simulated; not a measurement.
{"formula": "FrReO4", "space_group": "I4_1/a", "property": "orbital make-up of the electronic states", "method": {"name": "r²SCAN, with Löwdin's projections of the states", "program": "our DFT code", "known_error": "In our tests on 61 crystals, our DFT code and VASP agreed within 0.05 eV on a centre and 1 point on a share nine times in ten, but another choice of orbitals often changes a share by 10 to 60% of itself, and typically moves a centre by 0.1 eV, or by 0.3 for an early metal's d and 0.7 for a metal's p."}, "notes": ["Our DFT code projects the states on free atoms' orbitals, made orthogonal by Löwdin's method, and our own script averages over energy, so counts and shares are approximate.", "A shell's centre is the mean energy of the middle 80% of its filled states, over all its element's atoms, and its marks are the means around their 10% and 90% points. Its count includes its share of the bonds, so a formally empty shell has one too.", "What a shell has below the lowest energy that is counted, as in the 2s bands of N, O and F, is left out, so its count can be short.", "Energies are from the valence-band top, and states are counted down to −12 eV. A shell may have gaps between its marks, so its centre is a mean and needn't be a level. Weight in a distant band can pull a mark far out, and the centre too.", "The shares of the highest filled and the lowest empty state are means over any states that are degenerate with them. Those within 0.3 eV can differ, since a flatter band nearby can outweigh that state.", "The rest of the states lies in shells that aren't named, such as most elements' outer s, or in no orbital, as between the atoms. Most metals' empty p shells aren't projected on, so their neighbours' counts and shares take in part of that weight.", "These states are calculated without spin–orbit coupling, which would split Re 5d.", "The remaining notes are on the crystal's structure and ground state.", "Nearly all the compounds of Fr from which the hull is built are copies of like elements' compounds, so a missing competing phase is likelier than usual.", "The gap in r²SCAN is typically 20 to 30% too narrow, by our tests."], "values": {"filled_shells": {"Re 5d": {"electrons_per_atom": 3.9, "centre_eV": -3.65, "lower_mark_eV": -4.4, "upper_mark_eV": -3.1}, "O 2p": {"electrons_per_atom": 4.7, "centre_eV": -1.47, "lower_mark_eV": -4.0, "upper_mark_eV": -0.1}}, "shares_within_0.3_eV_of_the_valence_band_top_percent": {"O 2p": 97, "the rest": 3}, "shares_within_0.3_eV_of_the_conduction_band_bottom_percent": {"Re 5d": 48, "O 2p": 45, "the rest": 7}, "shares_of_the_highest_filled_state_percent": {"O 2p": 98, "the rest": 2}, "shares_of_the_lowest_empty_state_percent": {"Re 5d": 46, "O 2p": 39, "the rest": 15}}, "structure": {"origin_choice": 2, "cell": {"a": 6.2, "c": 14.128}, "sites": [["Fr", "4a", 0, 0.25, 0.125], ["Re", "4b", 0, 0.25, 0.625], ["O", "16f", 0.0955, 0.0424, 0.6953]], "relaxed_in": "r²SCAN", "starting_structure": "a guess, made by putting other elements into another crystal's structure, with its cell estimated from like compounds, by learned potentials and a fit to DFT's volumes"}, "ground_state": {"method": "r²SCAN", "program": "our DFT code", "energy_above_hull_meV_per_atom": 0, "magnetic_order": "none"}, "run_times": {"this_property": ["Our DFT code, r²SCAN single point with density of states (12 atoms, 5×5×5 k-mesh, 10×10×10 k-mesh for the density of states): 27 s on 16 vCPUs (Intel Xeon)."]}}